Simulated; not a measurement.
{"material": "C2/m NbSb₂(20-1) on Pna2₁ BeSiN₂(100)", "family": "metals on semiconductors and insulators", "design": {"substrate": "BeSiN2", "film": "NbSb2", "fit": 1}, "method": "One abrupt interface between two stoichiometric slabs in vacuum, at 0 K, with the film strained to the substrate. Indices are on the axes of each space group's standard setting. Each crystal was relaxed beforehand in r²SCAN+rVV10 in VASP. The learned potential PET-MAD ranked its faces and endings, and with D3 chose the arrangement, and but for magnetic metals and some other magnets set the film's thinning and inner displacements and each slab's far face, which DFT holds as they are. r²SCAN+rVV10 in our DFT code (PAW, 480 eV, dipole correction) relaxed up to 6 Å on each side of the interface, and the same atoms of each slab alone, for up to three pairs of endings. The values are those of the pair with the highest work of separation less the cost of its two cuts, which is the potential's less what the bare slabs gain in DFT. Band edges are those of the unstrained bulk crystals in HSE06, plus any spin–orbit shift from r²SCAN in VASP, lined up by the atoms' potentials in each slab's middle, and followed to the interface along any field there.", "check_against_measurements": {"summary": "The barriers were compared with published measurements on 249 pairs, whatever face was measured and with a pair's two barriers related by its measured gap, and were 0.45 eV off for electrons and 0.53 for holes (root mean square), with the largest misses on wide gaps. Their differences between two substrates under one metal beat predicting none, though for electrons only narrowly without the gaps of over 5 eV, but those between two metals on one substrate didn't: they were 0.44 eV off against 0.38, though 70% of those measured at 0.2 eV or more had the right sign. The works were compared with those of 62 pairs, mostly from liquid drops on ceramics or glass and then raised by 28% (the median by which the solid metals' calculated surface energies exceed their liquids' measured surface tensions), and were 0.76 J/m² too high on average, most of all on nitrides, SiC and diamond, and their differences were worse than predicting none (1.04 against 0.54 J/m²). The dipole is unchecked. Where two metals' barriers were calculated to differ by 0.65 eV or more, the measured difference was typically a third of that, so a ranking of metals is the calculation's, and may not hold in real contacts. The 25 electron barriers that were calculated at 0.6 eV or less, with 1.5 eV or more for holes, were 0.5 eV too low on average. About a fifth of the library was added after this comparison: most of its magnets, ordered alloys and semimetals, every crystal of over 24 atoms, and those with Pr, Nd or a noble gas. Eleven electron barriers with those metals, seven of them Cr's, were then 0.77 eV off, or 0.43 without Cr on BN, which was 2.2 eV too low. Three more were stopped unfinished.", "properties": {"electron barrier": {"bar": "missed, with an error in a change of substrate of 0.63 eV, against a bar of 0.40 and 1.31 for predicting no change", "least_change_taken_as_resolved": "0.65 eV"}, "hole barrier": {"bar": "missed, with an error in a change of substrate of 0.80 eV, against a bar of 0.40 and 1.71 for predicting no change", "least_change_taken_as_resolved": "0.8 eV"}}, "failed": {"a barrier's change between two metals on one substrate": "an error of 0.44 eV, against a bar of 0.40 and 0.38 for predicting no change", "work of separation": "an error in a change of 1.04 J/m², against a bar of 0.45 and 0.54 for predicting no change"}}, "known_limit": "Against measurements of liquid metals on crystals with a gap, this method's works of separation did worse than predicting no change. They are those of ideal, clean faces, and can be many times the measured ones, above all on diamond, SiC and nitrides.", "warnings": ["Nothing tests how far the two crystals would react in time, or whether this interface could be grown. Other faces, endings or oxygen contents can give very different values."], "caution": "Some of these results are doubtful; see the notes after them.", "substrate": {"formula": "BeSiN2", "space_group": "Pna2_1", "lattice_lengths_A": [4.969, 5.739, 4.672], "face": "(100)", "cells_in_the_ending": 1, "outer_planes_before_relaxing": "BeSiN₂, BeSiN₂ at 0.8 Å, BeSiN₂ at 2.5 Å", "on_the_relaxed_bare_face": "each element's outermost atom lies at a depth of 0.0 Å for N, 0.2 Å for Be and 0.2 Å for Si", "hse06_gap_eV": 6.5, "r2scan_rvv10_gap_without_spin_orbit_coupling_eV": 5.76, "spin_orbit_coupling_included": false, "bare_ionisation_energy_eV": 7.56, "bare_electron_affinity_eV": 1.06}, "film": {"formula": "NbSb2", "space_group": "C2/m", "lattice_lengths_A": [10.262, 3.658, 8.371], "face": "(20-1)", "cells_in_the_ending": 1, "outer_planes_before_relaxing": "Sb, Sb at 0.3 Å, Nb at 1.0 Å, Nb at 2.1 Å", "on_the_relaxed_bare_face": "each element's outermost atom lies at a depth of 0.0 Å for Sb and 1.0 Å for Nb", "note": "The lattice lengths are the unstrained crystal's, and the bare levels the strained film's.", "bare_work_function_eV": 4.82}, "fit": "2 cells of NbSb₂(20-1) on 2 of BeSiN₂(100), with [010] along [01-1], in 53.6 Å² and 148 atoms; the film is strained by +2.8% and −2.4% in the plane and +0.2% along its normal", "values": {"electron_barrier_eV": 3.43, "hole_barrier_eV": 3.08, "work_of_separation_J_per_m2": 1.52, "shortest_distance_across_A": 2.19, "interface_dipole_eV": 0.33}, "standard_errors": {}, "definitions": {"electron_barrier_eV": "The substrate's conduction edge less the Fermi level.", "hole_barrier_eV": "The Fermi level less the substrate's valence edge.", "work_of_separation_J_per_m2": "The energy to part the interface into two relaxed slabs, with the film still strained.", "shortest_distance_across_A": "The shortest distance between an atom of the substrate and one of the film.", "interface_dipole_eV": "How far joining raises the film's levels against the substrate's, from where a common vacuum level puts them."}, "search": ["the learned potential PET-MAD, with D3's dispersion, relaxed 32 placings, and has a work of separation of 1.75 J/m² for this one", "BeSiN₂ ends, before relaxing and in one cell of its face, in BeSiN₂, BeSiN₂ at 0.8 Å, BeSiN₂ at 2.5 Å", "NbSb₂ ends, before relaxing and in one cell of its face, in Sb, Sb at 0.3 Å, Nb at 1.0 Å, Nb at 2.1 Å"], "other_endings": [], "bonding": "shortest distance across 2.19 Å (Sb–N, the film's atom first); contacts within 1.17 times their covalent radii and 0.7 Å of both atoms' shortest: Sb–N 3.7 per nm² at 2.19–2.22 Å, Sb–Si 3.7 per nm² at 2.50 Å", "structure": {"cell_A": [[4.672, 5.739, 0.0], [-4.672, 5.739, 0.0], [0.0, 0.0, 44.8]], "symbols": "N Si Be N N Be Si N Si N Be N N Be Si N Si N Be N N Be Si N N Si Be N N Be Si N Si N Be N N Be Si N Si N Be N N Be Si N Si N Be N N Be Si N N Si Be N N Be Si N Si N Be N N Be Si N Si N Be N N Be Si N N Si Be N N Be Si N Si N Be N N Be Si N Si N Be N N Be Si N Si N Be N N Be Si N Sb Sb Nb Nb Sb Sb Sb Sb Nb Nb Sb Sb Sb Sb Nb Nb Sb Sb Sb Sb Nb Nb Sb Sb Sb Sb Nb Nb Sb Sb Sb Sb Nb Nb Sb Sb", "substrate_atoms": 112, "positions_from_the_learned_potential_A": [[0.63, 5.06, 6.91], [-2.45, 7.91, 7.15], [2.17, 5.04, 7.13], [0.6, 2.18, 6.94], [-1.71, 9.35, 7.57], [0.02, 0.68, 7.55], [0.05, 3.68, 7.61], [-1.75, 6.47, 7.71], [-2.34, 6.45, 9.39], [0.56, 3.6, 9.34], [2.3, 3.6, 9.45], [-4.07, 6.45, 9.42], [2.94, 5.03, 10.16], [0.01, 2.16, 10.17], [0.02, 5.02, 10.19], [-1.77, 7.88, 10.18], [-2.33, 7.89, 11.83], [0.56, 5.0, 11.83], [2.34, 5.02, 11.84], [0.59, 2.17, 11.86], [-1.75, 9.31, 12.65], [0.0, 0.72, 12.66], [0.0, 3.59, 12.68], [-1.77, 6.47, 12.68], [0.56, 3.6, 14.32], [-2.33, 6.46, 14.32], [2.34, 3.59, 14.33], [-4.08, 6.44, 14.35], [2.93, 5.04, 15.13], [0.0, 2.15, 15.15], [0.0, 5.02, 15.16], [-1.77, 7.87, 15.16], [-2.33, 7.89, 16.8], [0.56, 5.0, 16.8], [2.34, 5.02, 16.81], [0.59, 2.17, 16.83], [-1.75, 9.31, 17.62], [0.0, 0.72, 17.63], [0.0, 3.59, 17.65], [-1.77, 6.47, 17.65], [-2.33, 6.47, 19.28], [0.57, 3.59, 19.28], [2.35, 3.58, 19.31], [-4.08, 6.45, 19.31], [2.93, 5.03, 20.1], [-0.01, 2.16, 20.07], [-0.0, 5.01, 20.09], [-1.77, 7.88, 20.16], [-2.31, 7.9, 21.84], [0.59, 5.02, 21.75], [2.34, 5.03, 21.85], [0.62, 2.17, 21.85], [-1.71, 9.33, 22.64], [-0.12, 0.74, 22.29], [-0.08, 3.62, 22.55], [-1.67, 6.46, 22.59], [-4.04, 5.06, 6.91], [2.22, 7.91, 7.15], [-2.5, 5.04, 7.13], [0.6, 7.92, 6.94], [-1.71, 3.61, 7.57], [0.02, 6.42, 7.55], [0.05, 9.42, 7.61], [2.93, 6.47, 7.71], [2.33, 6.45, 9.39], [0.56, 9.34, 9.34], [-2.37, 3.6, 9.45], [0.61, 6.45, 9.42], [-1.73, 5.03, 10.16], [0.01, 7.9, 10.17], [0.02, 10.76, 10.19], [2.91, 7.88, 10.18], [2.34, 7.89, 11.83], [0.56, 10.74, 11.83], [-2.33, 5.02, 11.84], [0.59, 7.91, 11.86], [-1.75, 3.57, 12.65], [0.0, 6.46, 12.66], [0.0, 9.33, 12.68], [2.9, 6.47, 12.68], [0.56, 9.34, 14.32], [2.34, 6.46, 14.32], [-2.33, 3.59, 14.33], [0.59, 6.44, 14.35], [-1.75, 5.04, 15.13], [0.0, 7.89, 15.15], [0.0, 10.76, 15.16], [2.9, 7.87, 15.16], [2.34, 7.89, 16.8], [0.56, 10.74, 16.8], [-2.33, 5.02, 16.81], [0.59, 7.91, 16.83], [-1.75, 3.57, 17.62], [0.0, 6.46, 17.63], [0.0, 9.33, 17.65], [2.9, 6.47, 17.65], [2.34, 6.45, 19.28], [0.57, 9.34, 19.28], [-2.32, 3.58, 19.29], [0.59, 6.44, 19.32], [-1.74, 5.05, 20.08], [-0.01, 7.91, 20.07], [-0.0, 10.76, 20.09], [2.9, 7.85, 20.11], [2.35, 7.89, 21.77], [-4.1, 5.05, 21.74], [-2.33, 5.04, 21.8], [0.6, 7.92, 21.81], [-1.75, 3.6, 22.42], [-0.08, 6.47, 22.21], [0.0, 9.36, 22.57], [2.92, 6.48, 22.58], [-1.15, 6.58, 37.89], [2.13, 4.12, 37.63], [-0.72, 3.96, 36.82], [-0.69, 8.53, 35.72], [1.17, 2.62, 35.17], [-0.21, 5.85, 34.78], [-2.87, 5.57, 32.81], [0.43, 3.08, 32.49], [-0.06, 5.76, 31.85], [-2.4, 7.49, 30.7], [1.79, 4.44, 30.06], [-1.92, 4.82, 29.74], [-2.22, 7.42, 27.78], [1.09, 4.94, 27.37], [-1.74, 4.72, 26.8], [2.92, 3.64, 25.58], [0.13, 3.4, 25.02], [-1.54, 6.71, 24.75], [1.18, 9.45, 37.89], [-0.2, 1.25, 37.63], [1.62, 6.82, 36.82], [-3.03, 5.66, 35.72], [3.51, 5.49, 35.17], [2.12, 8.72, 34.78], [-0.54, 8.44, 32.81], [2.76, 5.95, 32.49], [2.28, 8.63, 31.85], [-0.06, 10.36, 30.7], [-0.55, 1.57, 30.06], [0.42, 7.69, 29.74], [0.09, 10.25, 27.81], [-1.37, 2.03, 27.46], [0.55, 7.59, 26.73], [0.55, 0.73, 25.86], [2.58, 6.34, 24.78], [1.02, 9.61, 24.84]], "relaxed_positions_A": [[0.63, 5.06, 6.91], [-2.45, 7.91, 7.15], [2.17, 5.04, 7.13], [0.6, 2.18, 6.94], [-1.71, 9.35, 7.57], [0.02, 0.68, 7.55], [0.05, 3.68, 7.61], [-1.75, 6.47, 7.71], [-2.34, 6.45, 9.39], [0.56, 3.6, 9.34], [2.3, 3.6, 9.45], [-4.07, 6.45, 9.42], [2.94, 5.03, 10.16], [0.01, 2.16, 10.17], [0.02, 5.02, 10.19], [-1.77, 7.88, 10.18], [-2.33, 7.89, 11.83], [0.56, 5.0, 11.83], [2.34, 5.02, 11.84], [0.59, 2.17, 11.86], [-1.75, 9.31, 12.65], [0.0, 0.72, 12.66], [0.0, 3.59, 12.68], [-1.77, 6.47, 12.68], [0.56, 3.6, 14.32], [-2.33, 6.46, 14.32], [2.34, 3.59, 14.33], [-4.08, 6.44, 14.35], [2.93, 5.04, 15.13], [0.0, 2.15, 15.15], [0.0, 5.02, 15.16], [-1.77, 7.87, 15.16], [-2.33, 7.89, 16.8], [0.56, 5.0, 16.8], [2.34, 5.02, 16.81], [0.59, 2.17, 16.83], [-1.75, 9.31, 17.62], [0.0, 0.72, 17.63], [0.0, 3.59, 17.65], [-1.77, 6.47, 17.65], [-2.33, 6.47, 19.3], [0.57, 3.59, 19.29], [2.34, 3.58, 19.32], [-4.08, 6.45, 19.31], [2.93, 5.03, 20.1], [-0.0, 2.15, 20.11], [0.0, 5.01, 20.11], [-1.78, 7.88, 20.17], [-2.31, 7.91, 21.86], [0.59, 5.02, 21.76], [2.35, 5.03, 21.85], [0.61, 2.17, 21.86], [-1.7, 9.34, 22.63], [-0.1, 0.74, 22.41], [-0.08, 3.62, 22.58], [-1.66, 6.47, 22.61], [-4.04, 5.06, 6.91], [2.22, 7.91, 7.15], [-2.5, 5.04, 7.13], [0.6, 7.92, 6.94], [-1.71, 3.61, 7.57], [0.02, 6.42, 7.55], [0.05, 9.42, 7.61], [2.93, 6.47, 7.71], [2.33, 6.45, 9.39], [0.56, 9.34, 9.34], [-2.37, 3.6, 9.45], [0.61, 6.45, 9.42], [-1.73, 5.03, 10.16], [0.01, 7.9, 10.17], [0.02, 10.76, 10.19], [2.91, 7.88, 10.18], [2.34, 7.89, 11.83], [0.56, 10.74, 11.83], [-2.33, 5.02, 11.84], [0.59, 7.91, 11.86], [-1.75, 3.57, 12.65], [0.0, 6.46, 12.66], [0.0, 9.33, 12.68], [2.9, 6.47, 12.68], [0.56, 9.34, 14.32], [2.34, 6.46, 14.32], [-2.33, 3.59, 14.33], [0.59, 6.44, 14.35], [-1.75, 5.04, 15.13], [0.0, 7.89, 15.15], [0.0, 10.76, 15.16], [2.9, 7.87, 15.16], [2.34, 7.89, 16.8], [0.56, 10.74, 16.8], [-2.33, 5.02, 16.81], [0.59, 7.91, 16.83], [-1.75, 3.57, 17.62], [0.0, 6.46, 17.63], [0.0, 9.33, 17.65], [2.9, 6.47, 17.65], [2.34, 6.45, 19.29], [0.57, 9.34, 19.29], [-2.33, 3.58, 19.31], [0.59, 6.44, 19.31], [-1.74, 5.05, 20.08], [-0.01, 7.9, 20.1], [0.0, 10.77, 20.11], [2.9, 7.86, 20.12], [2.35, 7.89, 21.78], [-4.1, 5.05, 21.76], [-2.33, 5.04, 21.81], [0.6, 7.91, 21.79], [-1.76, 3.6, 22.42], [-0.06, 6.47, 22.26], [0.02, 9.36, 22.59], [2.91, 6.46, 22.59], [-1.24, 6.59, 37.97], [2.04, 4.14, 37.72], [-0.81, 3.97, 36.91], [-0.78, 8.54, 35.81], [1.08, 2.63, 35.26], [-0.31, 5.87, 34.87], [-2.96, 5.58, 32.9], [0.33, 3.09, 32.58], [-0.15, 5.78, 31.94], [-2.49, 7.51, 30.79], [1.7, 4.45, 30.15], [-2.01, 4.83, 29.83], [-2.3, 7.43, 27.83], [1.02, 4.95, 27.43], [-1.81, 4.73, 26.82], [2.85, 3.65, 25.67], [0.08, 3.4, 25.07], [-1.64, 6.69, 24.79], [1.09, 9.46, 37.97], [-0.3, 1.27, 37.72], [1.52, 6.84, 36.91], [-3.12, 5.67, 35.81], [3.42, 5.5, 35.26], [2.03, 8.74, 34.87], [-0.63, 8.45, 32.9], [2.67, 5.96, 32.58], [2.19, 8.65, 31.94], [-0.15, 10.38, 30.79], [-0.64, 1.58, 30.15], [0.33, 7.7, 29.83], [0.03, 10.26, 27.88], [-1.43, 2.04, 27.5], [0.47, 7.62, 26.77], [0.47, 0.74, 25.93], [2.56, 6.37, 24.78], [0.93, 9.64, 24.89]], "largest_force_eV_per_A": 0.05}, "notes_on_the_results": {"warnings": ["Alone, the slab of BeSiN₂ has states deep in its gap, as a face that isn't fully reconstructed does. Its bare levels, the dipole and the work may therefore be far from a real surface's, and so may the line-up where the crystals hardly bond.", "NbSb₂ has few states at its Fermi level, which its faces, strain or doping can therefore move, and it's calculated without spin–orbit coupling."]}, "run_times": ["structure search with the learned potential PET-MAD and D3 (148 atoms): 315 s on 16 vCPUs (Intel Xeon).", "r²SCAN+rVV10 potentials and edges of a bulk crystal in our DFT code (16 atoms): 6 s on 16 vCPUs (AMD EPYC).", "HSE06 band edges of a bulk crystal in our DFT code (16 atoms): 7 s on 16 vCPUs (AMD EPYC).", "r²SCAN+rVV10 relaxation of a slab in our DFT code, 3 runs (36 to 148 atoms): 41 to 185 s each on 16 vCPUs (AMD EPYC).", "r²SCAN+rVV10 single point of a slab in our DFT code (148 atoms): 457 s on 60 vCPUs (Intel Xeon).", "r²SCAN+rVV10 single point of a slab in our DFT code, 2 runs (36 to 112 atoms): 75 to 176 s each on 16 vCPUs (AMD EPYC)."]}